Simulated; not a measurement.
{"material": "Pm-3m ZrRu(110) on P-4m2 Ga₂AsP(100) [zincblende (110)]", "family": "metals on semiconductors and insulators", "design": {"substrate": "Ga2AsP", "film": "ZrRu", "fit": 1}, "method": "One abrupt interface between two stoichiometric slabs in vacuum, at 0 K, with the film strained to the substrate. Indices are on the axes of each space group's standard setting. Each crystal was relaxed beforehand in r²SCAN+rVV10 in VASP. The learned potential PET-MAD ranked its faces and endings, and with D3 chose the arrangement, and but for magnetic metals and some other magnets set the film's thinning and inner displacements and each slab's far face, which DFT holds as they are. r²SCAN+rVV10 in our DFT code (PAW, 480 eV, dipole correction) relaxed up to 6 Å on each side of the interface, and the same atoms of each slab alone, for up to three pairs of endings. The values are those of the pair with the highest work of separation less the cost of its two cuts, which is the potential's less what the bare slabs gain in DFT. Band edges are those of the unstrained bulk crystals in HSE06, plus any spin–orbit shift from r²SCAN in VASP, lined up by the atoms' potentials in each slab's middle, and followed to the interface along any field there.", "check_against_measurements": {"summary": "The barriers were compared with published measurements on 249 pairs, whatever face was measured and with a pair's two barriers related by its measured gap, and were 0.45 eV off for electrons and 0.53 for holes (root mean square), with the largest misses on wide gaps. Their differences between two substrates under one metal beat predicting none, though for electrons only narrowly without the gaps of over 5 eV, but those between two metals on one substrate didn't: they were 0.44 eV off against 0.38, though 70% of those measured at 0.2 eV or more had the right sign. The works were compared with those of 62 pairs, mostly from liquid drops on ceramics or glass and then raised by 28% (the median by which the solid metals' calculated surface energies exceed their liquids' measured surface tensions), and were 0.76 J/m² too high on average, most of all on nitrides, SiC and diamond, and their differences were worse than predicting none (1.04 against 0.54 J/m²). The dipole is unchecked. Where two metals' barriers were calculated to differ by 0.65 eV or more, the measured difference was typically a third of that, so a ranking of metals is the calculation's, and may not hold in real contacts. The 25 electron barriers that were calculated at 0.6 eV or less, with 1.5 eV or more for holes, were 0.5 eV too low on average. About a fifth of the library was added after this comparison: most of its magnets, ordered alloys and semimetals, every crystal of over 24 atoms, and those with Pr, Nd or a noble gas. Eleven electron barriers with those metals, seven of them Cr's, were then 0.77 eV off, or 0.43 without Cr on BN, which was 2.2 eV too low. Three more were stopped unfinished.", "properties": {"electron barrier": {"bar": "missed, with an error in a change of substrate of 0.63 eV, against a bar of 0.40 and 1.31 for predicting no change", "least_change_taken_as_resolved": "0.65 eV"}, "hole barrier": {"bar": "missed, with an error in a change of substrate of 0.80 eV, against a bar of 0.40 and 1.71 for predicting no change", "least_change_taken_as_resolved": "0.8 eV"}}, "failed": {"a barrier's change between two metals on one substrate": "an error of 0.44 eV, against a bar of 0.40 and 0.38 for predicting no change", "work of separation": "an error in a change of 1.04 J/m², against a bar of 0.45 and 0.54 for predicting no change"}}, "known_limit": "Against measurements of liquid metals on crystals with a gap, this method's works of separation did worse than predicting no change. They are those of ideal, clean faces, and can be many times the measured ones, above all on diamond, SiC and nitrides.", "warnings": ["Under this face, Ga₂AsP's ordered cell has planes with unlike shares of As and P, where a random alloy's are alike. So its bare levels and the values belong to this ordering and ending, and needn't be the alloy's.", "Ga₂AsP is a small ordered cell, which stands for a crystal whose mixed atoms are usually disordered. Its gap and band edges may differ from a random one's by a few tenths of an eV.", "Nothing tests how far the two crystals would react in time, or whether this interface could be grown. Other faces, endings or oxygen contents can give very different values."], "substrate": {"formula": "Ga2AsP", "space_group": "P-4m2", "lattice_lengths_A": [3.912, 3.912, 5.561], "face": "(100)", "cells_in_the_ending": 1, "outer_planes_before_relaxing": "GaP, GaAs at 2.0 Å", "on_the_relaxed_bare_face": "each element's outermost atom lies at a depth of 0.0 Å for P, 0.5 Å for Ga and 2.1 Å for As", "hse06_gap_eV": 1.76, "r2scan_rvv10_gap_without_spin_orbit_coupling_eV": 1.45, "spin_orbit_coupling_included": true, "bare_ionisation_energy_eV": 5.4, "bare_electron_affinity_eV": 3.64}, "film": {"formula": "ZrRu", "space_group": "Pm-3m", "lattice_lengths_A": [3.254, 3.254, 3.254], "face": "(110)", "cells_in_the_ending": 1, "outer_planes_before_relaxing": "ZrRu, ZrRu at 2.3 Å", "on_the_relaxed_bare_face": "each element's outermost atom lies at a depth of 0.0 Å for Zr and 0.3 Å for Ru", "note": "The lattice lengths are the unstrained crystal's, and the bare levels the strained film's.", "bare_work_function_eV": 4.33}, "fit": "3 cells of ZrRu(110) on 2 of Ga₂AsP(100), with [1-11] along [001], in 43.5 Å² and 78 atoms; the film is strained by −1.3% and −1.8% in the plane and +1.5% along its normal", "values": {"electron_barrier_eV": 0.81, "hole_barrier_eV": 0.95, "work_of_separation_J_per_m2": 2.9, "shortest_distance_across_A": 2.43, "interface_dipole_eV": -0.12}, "standard_errors": {}, "definitions": {"electron_barrier_eV": "The substrate's conduction edge less the Fermi level.", "hole_barrier_eV": "The Fermi level less the substrate's valence edge.", "work_of_separation_J_per_m2": "The energy to part the interface into two relaxed slabs, with the film still strained.", "shortest_distance_across_A": "The shortest distance between an atom of the substrate and one of the film.", "interface_dipole_eV": "How far joining raises the film's levels against the substrate's, from where a common vacuum level puts them."}, "search": ["the learned potential PET-MAD, with D3's dispersion, relaxed 32 placings of 2 pairs of endings, and has a work of separation of 2.98 J/m² for this one", "Ga₂AsP ends, before relaxing and in one cell of its face, in GaP, GaAs at 2.0 Å", "ZrRu ends, before relaxing and in one cell of its face, in ZrRu, ZrRu at 2.3 Å", "Ga₂AsP's indices are on its ordered cell's axes, and its (100) is the (110) face of its parent zincblende"], "other_endings": ["in the same DFT with Ga₂AsP ending in GaAs, GaP at 2.0 Å, which ranks 0.17 J/m² behind: electron barrier 0.80 eV, hole barrier 0.96 eV, dipole −0.09 eV and work of separation 2.73 J/m², with a bare ionisation energy of 5.38 eV for Ga₂AsP and Ru–Ga nearest across (its joined cell's furthest atom, of Ga, moved 0.35 Å)"], "bonding": "shortest distance across 2.43 Å (Ru–P, the film's atom first); contacts within 1.17 times their covalent radii and 0.7 Å of both atoms' shortest: Ru–P 4.6 per nm² at 2.43–2.58 Å, Ru–Ga 4.6 per nm² at 2.49–2.55 Å, Zr–P 9.2 per nm² at 2.69–2.91 Å, Zr–Ga 9.2 per nm² at 2.80–3.16 Å", "structure": {"cell_A": [[0.0, 5.561, 0.0], [-7.824, 0.0, 0.0], [0.0, 0.0, 48.0]], "symbols": "Ga As Ga P Ga As Ga P Ga As Ga P Ga As Ga P Ga As Ga P Ga As Ga P Ga As Ga P Ga As Ga P Ga As Ga P Ga As Ga P Ga As Ga P Ga As Ga P Zr Ru Zr Ru Zr Ru Zr Ru Zr Ru Zr Ru Zr Ru Zr Ru Zr Ru Zr Ru Zr Ru Zr Ru Zr Ru Zr Ru Zr Ru", "substrate_atoms": 48, "positions_from_the_learned_potential_A": [[-1.96, 4.55, 8.07], [-3.91, 0.17, 7.34], [-3.91, 1.43, 9.46], [-1.95, 2.78, 9.6], [-1.95, 4.15, 11.55], [-3.91, 0.04, 11.5], [-3.91, 1.44, 13.48], [-1.96, 2.78, 13.48], [-1.96, 4.12, 15.44], [-3.91, 0.0, 15.44], [-3.91, 1.44, 17.39], [-1.96, 2.78, 17.39], [-1.96, 4.12, 19.35], [-3.91, 0.0, 19.35], [-3.91, 1.44, 21.31], [-1.96, 2.78, 21.31], [-1.96, 4.12, 23.26], [-3.91, 0.0, 23.26], [-3.92, 1.43, 25.21], [-1.97, 2.77, 25.21], [-1.97, 4.15, 27.13], [-3.93, 5.55, 27.18], [-3.86, 1.51, 29.05], [-1.91, 2.86, 29.12], [-5.87, 4.55, 8.07], [-7.82, 0.17, 7.34], [-7.82, 1.43, 9.46], [-5.86, 2.78, 9.6], [-5.86, 4.15, 11.55], [-7.82, 0.04, 11.5], [0.0, 1.44, 13.48], [-5.87, 2.78, 13.48], [-5.87, 4.12, 15.44], [0.0, 0.0, 15.44], [0.0, 1.44, 17.39], [-5.87, 2.78, 17.39], [-5.87, 4.12, 19.35], [0.0, 0.0, 19.35], [0.0, 1.44, 21.31], [-5.87, 2.78, 21.31], [-5.87, 4.12, 23.26], [0.0, 0.0, 23.26], [-7.82, 1.46, 25.19], [-5.86, 2.78, 25.23], [-5.88, 4.09, 27.19], [-7.82, 5.54, 27.11], [-0.08, 1.12, 29.19], [-5.86, 2.9, 29.23], [-5.47, 1.12, 40.66], [-5.47, 3.89, 40.39], [-4.16, 2.97, 38.3], [-6.77, 2.04, 38.28], [-5.47, 1.11, 35.93], [-5.47, 3.9, 35.93], [-4.15, 2.98, 33.56], [-6.76, 2.05, 33.6], [-5.56, 1.04, 31.23], [-5.43, 3.9, 31.36], [-0.25, 2.97, 40.66], [-0.25, 0.18, 40.39], [-6.77, 4.82, 38.3], [-1.56, 3.9, 38.28], [-0.25, 2.97, 35.93], [-0.25, 0.19, 35.93], [-6.78, 4.81, 33.63], [-1.57, 3.89, 33.58], [-0.21, 3.09, 31.17], [-0.32, 0.19, 31.48], [-2.86, 4.82, 40.66], [-2.86, 2.04, 40.39], [-1.55, 1.12, 38.3], [-4.17, 0.19, 38.28], [-2.86, 4.82, 35.93], [-2.86, 2.04, 35.93], [-1.57, 1.12, 33.57], [-4.16, 0.19, 33.56], [-2.85, 4.82, 31.03], [-2.88, 2.02, 31.35]], "relaxed_positions_A": [[-1.96, 4.55, 8.07], [-3.91, 0.17, 7.34], [-3.91, 1.43, 9.46], [-1.95, 2.78, 9.6], [-1.95, 4.15, 11.55], [-3.91, 0.04, 11.5], [-3.91, 1.44, 13.48], [-1.96, 2.78, 13.48], [-1.96, 4.12, 15.44], [-3.91, 0.0, 15.44], [-3.91, 1.44, 17.39], [-1.96, 2.78, 17.39], [-1.96, 4.12, 19.35], [-3.91, 0.0, 19.35], [-3.91, 1.44, 21.31], [-1.96, 2.78, 21.31], [-1.96, 4.12, 23.26], [-3.91, 0.0, 23.26], [-3.92, 1.44, 25.21], [-1.97, 2.77, 25.22], [-1.97, 4.15, 27.15], [-3.93, 5.56, 27.17], [-3.84, 1.47, 29.08], [-1.92, 2.88, 29.16], [-5.87, 4.55, 8.07], [-7.82, 0.17, 7.34], [-7.82, 1.43, 9.46], [-5.86, 2.78, 9.6], [-5.86, 4.15, 11.55], [-7.82, 0.04, 11.5], [0.0, 1.44, 13.48], [-5.87, 2.78, 13.48], [-5.87, 4.12, 15.44], [0.0, 0.0, 15.44], [0.0, 1.44, 17.39], [-5.87, 2.78, 17.39], [-5.87, 4.12, 19.35], [0.0, 0.0, 19.35], [0.0, 1.44, 21.31], [-5.87, 2.78, 21.31], [-5.87, 4.12, 23.26], [0.0, 0.0, 23.26], [-7.82, 1.45, 25.21], [-5.87, 2.78, 25.22], [-5.86, 4.08, 27.22], [-7.81, 5.53, 27.13], [-0.1, 1.13, 29.21], [-5.86, 2.88, 29.26], [-5.46, 1.13, 40.68], [-5.46, 3.91, 40.41], [-4.16, 2.98, 38.31], [-6.77, 2.06, 38.29], [-5.46, 1.13, 35.94], [-5.46, 3.91, 35.94], [-4.15, 2.98, 33.59], [-6.76, 2.06, 33.64], [-5.57, 1.04, 31.26], [-5.39, 3.94, 31.39], [-0.24, 2.99, 40.68], [-0.25, 0.2, 40.41], [-6.77, 4.84, 38.31], [-1.55, 3.91, 38.29], [-0.25, 2.98, 35.94], [-0.25, 0.2, 35.94], [-6.77, 4.83, 33.65], [-1.56, 3.91, 33.6], [-0.18, 3.1, 31.2], [-0.33, 0.19, 31.5], [-2.85, 4.84, 40.68], [-2.86, 2.05, 40.41], [-1.55, 1.13, 38.31], [-4.16, 0.2, 38.29], [-2.86, 4.84, 35.94], [-2.86, 2.06, 35.94], [-1.56, 1.14, 33.61], [-4.16, 0.2, 33.6], [-2.85, 4.83, 31.12], [-2.89, 2.01, 31.39]], "largest_force_eV_per_A": 0.021}, "run_times": ["structure search with the learned potential PET-MAD and D3 (78 atoms): 154 s on 16 vCPUs (AMD EPYC).", "r²SCAN+rVV10 potentials and edges of a bulk crystal in our DFT code (4 atoms): 7 s on 16 vCPUs (Intel Xeon).", "HSE06 band edges of a bulk crystal in our DFT code (4 atoms): 6 s on 16 vCPUs (AMD EPYC).", "r²SCAN+rVV10 relaxation of a slab in our DFT code, 5 runs (30 to 78 atoms): 45 to 529 s each on 16 vCPUs (AMD EPYC, Intel Xeon).", "r²SCAN+rVV10 single point of a slab in our DFT code, 5 runs (30 to 78 atoms): 28 to 523 s each on 16 vCPUs (AMD EPYC, Intel Xeon)."]}